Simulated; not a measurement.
{"formula": "FrMg4P3", "space_group": "P4/mmm", "property": "band gap", "method": {"name": "HSE06, without phonons or spin–orbit coupling, but for the values that name the coupling", "program": "dft", "known_error": "In our tests on 150 semiconductors to which it gave 1 to 4 eV, HSE06 missed the measured gap by 0.3 eV on average, and was up to about 1 eV too narrow in ionic ones."}, "notes": ["The change that spin–orbit coupling makes to the gap is from HSE06 made self-consistent with it.", "The remaining notes are on the crystal's structure and ground state.", "Nearly all the compounds of Fr from which the hull is built are copies of like elements' compounds, so a missing competing phase is likelier than usual."], "values": {"band_gap_eV": 2.0, "gap_type": "indirect", "valence_top_at": "Γ", "conduction_bottom_at": "M", "least_direct_gap_eV": 2.09, "least_direct_gap_at": "Γ", "band_gap_with_spin_orbit_eV": 1.96, "least_direct_gap_with_spin_orbit_eV": 2.06}, "structure": {"cell": {"a": 4.366, "c": 10.581}, "sites": [["Fr", "1a", 0, 0, 0], ["Mg", "4i", 0, 0.5, 0.3467], ["P", "1b", 0, 0, 0.5], ["P", "2h", 0.5, 0.5, 0.2288]], "relaxed_in": "r²SCAN+rVV10", "starting_structure": "a guess, made by putting other elements into another crystal's structure, with its cell estimated from like compounds, by learned potentials and a fit to DFT's volumes"}, "ground_state": {"method": "r²SCAN+rVV10", "program": "dft", "energy_above_hull_meV_per_atom": 0, "band_gap_eV": 1.66, "band_gap_with_spin_orbit_eV": 1.64, "magnetic_order": "none"}, "run_times": {"this_property": ["HSE06 single point with band energies (8 atoms, 64 k-points, bands at 1 k-point): 6 s on 16 vCPUs (AMD EPYC).", "HSE06 single point (8 atoms, 16 k-points): 6 s on 16 vCPUs (Intel Xeon).", "HSE06+SOC single point (8 atoms, 16 k-points): 1.8 min on 16 vCPUs (Intel Xeon).", "Together these used 32 vCPU-minutes."]}}